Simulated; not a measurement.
{"formula": "BaSrAu4", "space_group": "P6/mmm", "property": "Bader charges", "method": {"name": "r²SCAN, with Bader's analysis of the density", "program": "our DFT code", "known_error": "In our tests on over 100 crystals, our DFT code's and VASP's mean charges of an element differed by 0.01 e in the median, and by about 0.3 e at most, in perchlorates, where our DFT code's match a calculation with all the electrons."}, "notes": ["A Bader charge is not an oxidation state: in a salt it's usually smaller, and in an alloy it also counts how the atoms share the space.", "Our own script averages the atoms' charges, and gives any maximum of the density on a bond between two like atoms of a non-metal or metalloid to those atoms.", "Electrons between the atoms, as in an electride, count as an atom's unless the density has a maximum there.", "The values leave out spin–orbit coupling."], "structure": {"cell": {"a": 4.794, "c": 8.109}, "sites": [["Ba", "1a", 0, 0, 0], ["Sr", "1b", 0, 0, 0.5], ["Au", "4h", "1/3", "2/3", 0.2694]], "relaxed_in": "r²SCAN", "starting_structure": "a guess, made by putting other elements into another crystal's structure, and relaxing or resizing it with learned potentials"}, "values": {"mean_charges_e": {"Ba": 1.38, "Sr": 1.46, "Au": -0.71}, "mean_basin_volumes_Å3": {"Ba": 26.9, "Sr": 18.6, "Au": 29.0}}, "ground_state": {"method": "r²SCAN", "program": "our DFT code", "energy_above_hull_meV_per_atom": 3, "magnetic_order": "none"}, "run_times": {"this_property": ["Our DFT code, r²SCAN single point with Bader charges (6 atoms, 600 k-points): 13 s on 4 vCPUs (AMD EPYC)."]}}